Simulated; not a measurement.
{"reaction": "WCl5 + cyclo[OSiH2OSiH2OSiH2] → W(OSiH2OSiH2OSiH2Cl)Cl4", "site": "cyclo[OSiH2OSiH2OSiH2] stands for a siloxane ring of three Si. The surface is silica.", "what": "Exchange, which opens the ring. It breaks W–Cl and Si–O, and makes W–O and Si–Cl.", "about": "In area-selective deposition, unwanted growth often starts at a few sites or flaws of the surface that should stay bare. This is one first reaction at such a site, of a precursor, a fragment of one, an inhibitor, a co-reactant or a by-product. The second reactant is a small molecule that stands for one site of a surface, and its other groups only cap the bonds that would go on into the solid. It's free in the gas, so it lacks the solid's stiffness, crowding and neighbouring sites, and a cap that bends round and binds can set a value or a trend. Each molecule is taken as a monomer, though some dimerise, as many of Al's do. The entropies and rates are those of two free molecules, so they don't give a chance of sticking to a surface. The reaction was listed by rule, so the same pair may react faster in another way, and its molecules may never have been made. A complex may be held by a cap, and needn't be the lowest. Formulas show which atoms were joined at the start, and no multiple bonds.", "method": {"program": "PySCF 2.15.1, in Gaussian basis sets with density fitting. Elements beyond Kr have scalar-relativistic core potentials, and lighter ones no relativity.", "search": "The learned potential OrbMol-v2 searched each molecule's shapes, conformers and spins. It sought the path from random guesses with the bonds half made, and by drawing the free molecules together, and followed each saddle down on both sides. Isomers of one complex are taken to interconvert freely.", "structures": "The lowest few forms of each molecule and the lowest path's saddles were relaxed in ωB97X-D3(BJ), in def2-TZVP with def2-SVP on C and H. So were that path's intermediates, and the reactants' complex and the deepest one where the potential binds them by over 34 kJ/mol, in one whole spin. That functional also gave the harmonic vibrations (by finite differences), the dipoles, the Mayer bond orders and the Hirshfeld charges, whose free atoms are spherical, spin-restricted Hartree–Fock ones.", "energies": "Single points on those structures in def2-TZVPD, with no counterpoise correction. ωB97M-V is the main method, and each molecule has the spin that is lowest in it. Open shells are unrestricted, and so is a singlet saddle, pair's complex or molecule with a partly filled d shell, where ωB97X-D3(BJ) finds that lower. Those states were tested for stability only in that functional, from which the others start. The d⁰ molecules of Cr, Ru and Os were tested too, unless a doubt says otherwise, but are taken as open shells only where all four functionals prefer that by 8 kJ/mol or more, since exact exchange favours it. Other singlet molecules are restricted and untested. r²SCAN has no exact exchange, and usually puts barriers too low. Spin–orbit coupling is left out, but for the levels of free O, OH and halogen atoms, which are from separate first-order PBE0 runs in our DFT code.", "thermal_terms": "Ideal gases at 1 bar, of rigid rotors with unscaled harmonic vibrations, each in one conformer. The entropy of modes under about 100 cm⁻¹ is damped by Grimme's formula. All the methods share these terms.", "rates": "Transition-state theory from the free reactants over each saddle, with Eckart's tunnelling. That is in series with their meeting, as hard spheres 5 Å across, and with the products' parting, by detailed balance with such a meeting (or for a single product, with its falling apart at kT/h). They're forward rates, in the limit of high pressure, with any complex in a steady state. An error of 10 kJ/mol changes one eightfold at 300 °C. The shared entropies' error can be tenfold too, and isn't in the spread."}, "known_errors": ["Against measurements on small molecules, ωB97M-V missed three of our five marks. Its reaction enthalpies are off by 7 kJ/mol on average (8%) in 27 cases with no transition metal, which passed, and by 20 (24%) in 14 with one, which missed. Its 16 rates of abstraction are off threefold on average, which passed. Its 12 other rates are off twentyfold, and their changes between like cases by 106%, which missed. The worst are its only two of transition metals: Ti(NMe2)4 with NH3 is ten million times too slow, for no known reason, and Fe(CO)4 with H2, which changes spin, 20,000 times too fast. Its 20 activation energies are off by 7 kJ/mol (42%), which missed. In that order CCSD(T), which lacks that Ti case, is off by 6%, 16%, elevenfold, eightfold and 21%. Four more cases have no calculated rate. Nearly all the rates are of silanes and germanes, and none is of Mo, W, Ru, Rh or Ir, nor of an exchange between centres, a silylation, an addition to an oxo or a transfer of O.", "In 47 random cases with a rate, most of them small, a separate search from other random starts gave one over ten times higher in 1 (2%), by 300,000 times, and over ten times lower in 2.", "DFT refines only the potential's lowest saddle for a stage, unless that fails. ", "No site's model was checked against a measurement on a surface. So a small difference between two sites may be chance."], "molecules": {"WCl5": {"spin": "doublet", "reacting_bonds": ["W–Cl 2.30 Å, order 1.10"], "charges_e": ["W +0.51"], "dipole_D": 0.77, "symmetry_number": 6}, "cyclo[OSiH2OSiH2OSiH2]": {"spin": "singlet", "reacting_bonds": ["Si–O 1.64 Å, order 1.11"], "charges_e": ["Si +0.51"], "dipole_D": 0.0, "symmetry_number": 6}, "W(OSiH2OSiH2OSiH2Cl)Cl4": {"spin": "doublet", "reacting_bonds": ["W–O 1.83 Å, order 1.19", "Si–Cl 2.11 Å, order 0.94"], "charges_e": ["W +0.53", "Si +0.44"], "dipole_D": 4.12, "symmetry_number": 1}}, "the_parted_bond_in_the_product": "W–Cl 2.69 Å, order 0.32", "reaction_enthalpy_at_298_K_kJ_mol": {"ωB97M-V": -64.7, "PW6B95-D3(BJ)": -62.8, "PBE0-D3(BJ)": -59.0, "r²SCAN-D4": -53.5, "range": "11.2 kJ/mol, 19% of their mean size", "signs": "agree"}, "of_which_zero_point_kJ_mol": 4.0, "reaction_entropy_at_298_K_J_mol_K": -167.1, "ωB97M-V_reaction_free_energy_at_1_bar_kJ_mol": {"100 °C": -2.2, "200 °C": 14.2, "300 °C": 30.3, "400 °C": 46.1}, "paths": [{"whole_spin": "doublet", "tries": 128, "path": "The lowest found. A lower one may exist.", "stages": [{"saddle_between": "the reactants' complex and the product, by descents on the potential, whose saddle is like this one", "imaginary_mode_cm-1": "161i", "enthalpy_over_the_free_reactants_at_298_K_kJ_mol": {"ωB97M-V": 28.9, "PW6B95-D3(BJ)": 26.2, "PBE0-D3(BJ)": 30.5, "r²SCAN-D4": 38.7, "range": "12.5 kJ/mol, 40% of their mean size", "signs": "agree"}, "of_which_zero_point_kJ_mol": 3.9, "entropy_at_298_K_J_mol_K": -184.1, "parting": ["W–Cl 2.50 Å, order 0.51", "Si–O 2.04 Å, order 0.44"], "forming": ["W–O 1.96 Å, order 0.70", "Si–Cl 2.30 Å, order 0.70"], "charge_on_the_first_reactants_atoms_e": 0.01, "spin_on_them": 0.99, "structure_Å": "W 0.00 0.00 0.00; Cl -0.82 -0.22 -2.35; Cl 1.86 -0.98 -0.74; Cl -1.10 -1.99 0.42; Cl 0.79 2.15 -0.39; Cl 0.42 0.24 2.20; O -3.84 1.81 1.13; Si -4.48 0.29 1.03; H -3.95 -0.55 2.13; H -5.95 0.40 1.06; O -4.01 -0.35 -0.41; Si -2.96 0.11 -1.59; H -3.35 -0.87 -2.62; H -3.18 1.50 -2.04; O -1.78 0.82 -0.08; Si -2.33 2.23 0.68; H -2.35 3.33 -0.30; H -1.46 2.49 1.84"}], "lowest_complexes_found": [{"what": "the reactants' complex", "enthalpy_over_the_free_reactants_at_298_K_kJ_mol": {"ωB97M-V": -51.9, "PW6B95-D3(BJ)": -54.9, "PBE0-D3(BJ)": -48.8, "r²SCAN-D4": -42.2, "range": "12.7 kJ/mol, 26% of their mean size", "signs": "agree"}, "entropy_at_298_K_J_mol_K": -175.7, "parting": ["W–Cl 2.32 Å, order 1.02", "Si–O 1.71 Å, order 0.85"], "forming": ["W–O 2.25 Å, order 0.29", "Si–Cl 3.10 Å, order 0.09"], "charge_on_the_first_reactants_atoms_e": -0.05, "spin_on_them": 0.98}]}], "rates": {"°C": [100, 200, 300, 400], "log10_rate_constant_cm3_per_molecule_and_s": {"ωB97M-V": [-20.1, -19.0, -18.2, -17.7], "PW6B95-D3(BJ)": [-19.7, -18.7, -18.0, -17.5], "PBE0-D3(BJ)": [-20.3, -19.2, -18.4, -17.8], "r²SCAN-D4": [-21.4, -20.1, -19.1, -18.4], "range": [1.7, 1.4, 1.1, 0.9]}, "ωB97M-V_log10_chance_per_collision": [-10.4, -9.4, -8.7, -8.1], "ωB97M-V_limited_at_300_°C_by": "a saddle", "ωB97M-V_tunnelling_factor_at_the_highest_saddle": [1.0, 1.0, 1.0, 1.0]}, "doubts": ["An open 5d shell has strong spin–orbit coupling, which is left out, and can move these energies by tens of kJ/mol.", "Some of these results are doubtful; see the notes after them."], "notes_on_the_results": {"doubts": ["In the product the new group has bent back and binds the metal again (W–Cl 2.69 Å, order 0.32), which lowers its enthalpy and entropy. A surface may not allow that, unless it's by a neighbouring group of the site itself.", "In the product the parted bond is only 0.39 Å longer than it was, so some of it remains, as a bridge or as in a σ complex."]}, "run_times": ["search over shapes, conformers and spins, with the learned potential OrbMol-v2, 3 runs (6 to 18 atoms): 23 to 135 s each on 4 vCPUs (AMD EPYC, Intel Xeon).", "ωB97X-D3(BJ) relaxations and vibrations, and single points in four functionals, in PySCF (6 atoms): 1,793 s on 16 vCPUs (AMD EPYC).", "ωB97X-D3(BJ) relaxations and vibrations, and single points in four functionals, in PySCF (12 atoms): 376 s on 8 vCPUs (AMD EPYC).", "ωB97X-D3(BJ) relaxations and vibrations, and single points in four functionals, in PySCF (18 atoms): 4,454 s on 32 vCPUs (AMD EPYC).", "search for a reaction's path, with the learned potential OrbMol-v2, 2 runs (18 atoms): 472 to 616 s each on 16 vCPUs (AMD EPYC).", "ωB97X-D3(BJ) saddle search and vibrations, and single points in four functionals, in PySCF (18 atoms): 4,393 s on 32 vCPUs (Intel Xeon).", "ωB97X-D3(BJ) relaxation of a complex, its vibrations, and single points in four functionals, in PySCF (18 atoms): 7,195 s on 32 vCPUs (AMD EPYC)."]}